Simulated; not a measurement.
{"formula": "Hf4GaGe7", "space_group": "I-4m2", "property": "plasma frequency and Fermi velocity", "method": {"name": "r²SCAN", "program": "The DFT code and BoltzTraP2 26.3.1", "known_error": "In our tests on 28 metals, its plasma frequencies missed the measured ones by 13% in the median and were mostly too high, most of all in the magnets Fe and FeSn, at 1.7 and 2.6 times the measured."}, "notes": ["BoltzTraP2 interpolated the bands from 1596 irreducible k-points. The sums over the Fermi surface are at 300 K, without spin–orbit coupling. The plasma frequency is Drude's, unscreened. All electrons are taken to have one mean free path λ, which isn't calculated. Correlations that make electrons heavier are left out."], "values": {"plasma_frequency_eV": 3.0, "rms_fermi_velocity_1e5_m_per_s": 5.18, "resistivity_times_mean_free_path_1e-16_ohm_m2": 31.5, "lowest_plasma_frequency_eV": 1.94, "highest_plasma_frequency_eV": 3.41, "resistivity_times_mean_free_path_along_best_axis_1e-16_ohm_m2": 24.8, "resistivity_times_mean_free_path_along_worst_axis_1e-16_ohm_m2": 68.7}, "structure": {"cell": {"a": 3.768, "c": 29.854}, "sites": [["Hf", "4e", 0, 0, 0.1779], ["Hf", "4f", 0, 0.5, 0.0735], ["Ga", "2a", 0, 0, 0], ["Ge", "2b", 0, 0, 0.5], ["Ge", "2c", 0, 0.5, 0.25], ["Ge", "2d", 0, 0.5, 0.75], ["Ge", "4e", 0, 0, 0.3463], ["Ge", "4f", 0, 0.5, 0.5928]], "relaxed_in": "r²SCAN", "starting_structure": "a guess, made by putting other elements into another crystal's structure, and relaxing or resizing it with learned potentials"}, "ground_state": {"method": "r²SCAN", "program": "dft", "energy_above_hull_meV_per_atom": 0, "magnetic_order": "none"}, "notes_on_the_results": {"notes": ["The plasma frequency is 3.41 eV in the ab plane and 1.94 along c, with a root mean square of 3.00. On their own k-mesh, these sums have 0.23 states per eV and atom at the Fermi level.", "The resistivity times λ is 24.8 × 10⁻¹⁶ Ω m² in the ab plane and 68.7 along c, with a harmonic mean of 31.5."]}, "run_times": {"this_property": ["r²SCAN single point with band energies (12 atoms, 256 k-points, bands at 45 k-points): 31 s on 4 vCPUs (AMD EPYC).", "r²SCAN single point with band energies, 6 runs (12 atoms, 256 k-points): from 16 s (bands at 132 k-points) to 2.8 min (bands at 1,596 k-points) on 16 vCPUs, summing to 6.5 min.", "BoltzTraP2, band interpolation and Boltzmann transport, 4 runs (12 atoms): from 4 s (4 bands, 45 irreducible k-points) to 27 s (5 bands, 1,596 irreducible k-points) on 4 vCPUs (AMD EPYC), summing to 43 s.", "Together these used 1.8 vCPU-hours."]}}